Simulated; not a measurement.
{"material": "Cmc2₁ Sr₂Nb₂O₇(010) on P-4m2 InGaAs₂(100) [zincblende (110)]", "family": "junctions of semiconductors and insulators", "design": {"substrate": "InGaAs2", "film": "Sr2Nb2O7", "fit": 1}, "method": "One abrupt interface between two stoichiometric slabs in vacuum, at 0 K, with the film strained to the substrate. Indices are on the axes of each space group's standard setting. Each crystal was relaxed beforehand in r²SCAN+rVV10 in VASP. The learned potential PET-MAD ranked its faces and endings, and with D3 chose the arrangement, and but for magnetic metals and some other magnets set the film's thinning and inner displacements and each slab's far face, which DFT holds as they are. r²SCAN+rVV10 in our DFT code (PAW, 480 eV, dipole correction) relaxed up to 6 Å on each side of the interface, and the same atoms of each slab alone, for up to three pairs of endings. The values are those of the pair with the highest work of separation less the cost of its two cuts, which is the potential's less what the bare slabs gain in DFT. Band edges are those of the unstrained bulk crystals in HSE06, plus any spin–orbit shift from r²SCAN in VASP, lined up by the atoms' potentials in each slab's middle, and followed to the interface along any field there.", "check_against_measurements": {"summary": "The valence offsets were compared with published measurements on 103 pairs, whatever face was measured, and the conduction offsets on 40, many of them derived from measured gaps. They were 0.91 and 0.93 eV off (root mean square). Half of the valence offsets were within 0.38 eV, but 19 missed by over 1 eV, and the worst by 3.9 eV. Sorted afterwards, those with a face that is said to be made neutral by a partly filled plane, or with a warning of a field, did no better than predicting no change, and those with a gap of over 6 eV were about 1.2 eV off. The work and the dipole are unchecked. About a fifth of the library was added after this comparison: most of its magnets, ordered alloys and semimetals, every crystal of over 24 atoms, and those with Pr, Nd or a noble gas.", "properties": {"valence offset": {"bar": "missed, with a mean error in a change of 0.92 eV, against a bar of 0.35 and 1.76 for predicting no change", "least_change_taken_as_resolved": "0.95 eV"}, "conduction offset": {"bar": "missed, with a mean error in a change of 0.70 eV, against a bar of 0.35 and 1.42 for predicting no change", "least_change_taken_as_resolved": "0.95 eV"}}}, "known_limit": "Our DFT code often warns that a k-mesh, which is shifted off Γ, lacks the crystal's symmetry. For 107 bulk crystals with that warning, the HSE06 gaps were within 0.1 eV of VASP's. Its effect on the slabs is untested.", "warnings": ["Under this face, InGaAs₂'s ordered cell has planes with unlike shares of In and Ga, where a random alloy's are alike. So its bare levels and the values belong to this ordering and ending, and needn't be the alloy's.", "InGaAs₂ is a small ordered cell, which stands for a crystal whose mixed atoms are usually disordered. Its gap and band edges may differ from a random one's by a few tenths of an eV.", "Nothing tests how far the two crystals would react in time, or whether this interface could be grown. Other faces, endings or oxygen contents can give very different values."], "caution": "Some of these results are doubtful; see the notes after them.", "substrate": {"formula": "InGaAs2", "space_group": "P-4m2", "lattice_lengths_A": [4.129, 4.129, 5.929], "face": "(100)", "cells_in_the_ending": 1, "outer_planes_before_relaxing": "InAs, GaAs at 2.1 Å", "on_the_relaxed_bare_face": "each element's outermost atom lies at a depth of 0.0 Å for As, 0.6 Å for In and 2.2 Å for Ga", "hse06_gap_eV": 0.56, "r2scan_rvv10_gap_without_spin_orbit_coupling_eV": 0.33, "spin_orbit_coupling_included": true, "bare_ionisation_energy_eV": 4.96, "bare_electron_affinity_eV": 4.4}, "film": {"formula": "Sr2Nb2O7", "space_group": "Cmc2_1", "lattice_lengths_A": [3.961, 26.652, 5.713], "face": "(010)", "cells_in_the_ending": 1, "outer_planes_before_relaxing": "SrO, O at 0.4 Å, Nb at 1.4 Å, O at 1.7 Å", "on_the_relaxed_bare_face": "each element's outermost atom lies at a depth of 0.0 Å for O, 0.6 Å for Sr and 1.2 Å for Nb", "note": "The lattice lengths are the unstrained crystal's, and the bare levels the strained film's.", "hse06_gap_eV": 4.05, "r2scan_rvv10_gap_without_spin_orbit_coupling_eV": 3.18, "spin_orbit_coupling_included": true, "bare_ionisation_energy_eV": 7.66, "bare_electron_affinity_eV": 3.61}, "fit": "1 cell of Sr₂Nb₂O₇(010) on 1 of InGaAs₂(100), with [100] along [010], in 24.5 Å² and 68 atoms; the film is strained by +4.2% and +3.8% in the plane and −2.3% along its normal", "values": {"valence_offset_eV": -4.14, "conduction_offset_eV": -0.65, "work_of_separation_J_per_m2": 0.8, "shortest_distance_across_A": 2.32, "interface_dipole_eV": -1.44, "alignment": "a broken gap (type III), with the lower conduction edge in Sr₂Nb₂O₇ and the higher valence edge in InGaAs₂"}, "standard_errors": {"valence_offset_eV": 0.2, "conduction_offset_eV": 0.2, "interface_dipole_eV": 0.2}, "definitions": {"valence_offset_eV": "The film's valence edge less the substrate's.", "conduction_offset_eV": "The film's conduction edge less the substrate's.", "work_of_separation_J_per_m2": "The energy to part the interface into two relaxed slabs, with the film still strained.", "shortest_distance_across_A": "The shortest distance between an atom of the substrate and one of the film.", "interface_dipole_eV": "How far joining raises the film's levels against the substrate's, from where a common vacuum level puts them.", "standard_errors": "Rough allowances for tied endings, a field in a slab, charge in r²SCAN's bands or a semimetal's gap on the k-mesh. They aren't statistical, and leave out the method's own error."}, "search": ["the learned potential PET-MAD, with D3's dispersion, relaxed 32 placings of 2 pairs of endings, and has a work of separation of 0.76 J/m² for this one", "InGaAs₂ ends, before relaxing and in one cell of its face, in InAs, GaAs at 2.1 Å", "Sr₂Nb₂O₇ ends, before relaxing and in one cell of its face, in SrO, O at 0.4 Å, Nb at 1.4 Å, O at 1.7 Å", "InGaAs₂'s indices are on its ordered cell's axes, and its (100) is the (110) face of its parent zincblende"], "other_endings": ["in the same DFT with InGaAs₂ ending in GaAs, InAs at 2.1 Å, which ranks 0.08 J/m² behind: valence offset −4.15 eV, conduction offset −0.66 eV, dipole −1.67 eV and work of separation 0.72 J/m², with a bare ionisation energy of 5.18 eV for InGaAs₂ and O–Ga nearest across (its joined cell's furthest atom, of O, moved 0.39 Å; less sure, for charge in r²SCAN's own bands)"], "bonding": "shortest distance across 2.32 Å (O–In, the film's atom first); contacts within 1.17 times their covalent radii and 0.7 Å of both atoms' shortest: O–In 4.1 per nm² at 2.32 Å, Sr–As 4.1 per nm² at 3.18 Å", "structure": {"cell_A": [[4.129, 0.0, 0.0], [0.0, 5.929, 0.0], [0.0, 0.0, 64.0]], "symbols": "Ga As In As Ga As In As Ga As In As Ga As In As Ga As In As Ga As In As O Sr O Nb O O O Nb Sr O O O O Sr Nb O O O Nb O Sr O O Sr O Nb O O O Nb Sr O O O O Sr Nb O O O Nb O Sr O", "substrate_atoms": 24, "positions_from_the_learned_potential_A": [[2.06, 2.57, 8.16], [4.12, 1.47, 7.39], [0.0, 0.03, 9.63], [2.06, 4.35, 9.82], [2.07, 2.94, 11.86], [0.0, 1.56, 11.8], [0.0, 0.0, 13.9], [2.06, 4.33, 13.9], [2.06, 2.96, 15.96], [0.0, 1.6, 15.96], [0.0, 0.0, 18.03], [2.06, 4.33, 18.03], [2.06, 2.96, 20.09], [0.0, 1.6, 20.09], [0.0, 0.0, 22.15], [2.06, 4.33, 22.15], [2.06, 2.96, 24.22], [0.0, 1.6, 24.22], [4.12, 0.02, 26.32], [2.06, 4.34, 26.25], [2.05, 3.02, 28.33], [4.12, 1.63, 28.38], [4.12, 5.74, 30.26], [2.05, 4.2, 30.44], [2.05, 3.73, 56.61], [4.06, 5.09, 55.95], [1.99, 0.78, 56.26], [1.93, 2.36, 55.4], [4.13, 2.63, 55.04], [2.06, 4.63, 54.03], [2.07, 1.6, 53.45], [1.97, 5.72, 52.58], [4.08, 2.69, 52.44], [0.03, 5.88, 52.37], [2.11, 4.28, 51.29], [2.11, 1.32, 50.81], [0.04, 2.91, 49.74], [4.09, 5.65, 49.69], [1.99, 2.73, 49.5], [2.08, 4.57, 48.65], [2.06, 1.62, 48.07], [0.02, 5.72, 47.09], [1.94, 5.49, 46.8], [2.02, 3.97, 45.81], [4.1, 2.27, 45.69], [2.06, 0.81, 45.42], [4.13, 3.77, 43.65], [2.04, 5.23, 43.37], [4.09, 1.01, 43.26], [4.01, 2.52, 42.27], [2.08, 2.76, 41.98], [4.12, 4.6, 41.01], [0.02, 1.61, 40.42], [4.04, 5.7, 39.57], [2.03, 2.69, 39.38], [2.11, 5.88, 39.33], [0.04, 4.28, 38.27], [0.04, 1.32, 37.79], [2.11, 2.91, 36.68], [2.02, 5.66, 36.71], [4.05, 2.75, 36.5], [0.02, 4.62, 35.68], [0.01, 1.65, 35.03], [2.07, 5.69, 34.08], [3.97, 5.4, 33.8], [4.05, 3.79, 33.05], [1.99, 2.21, 33.01], [0.0, 0.72, 32.35]], "relaxed_positions_A": [[2.06, 2.57, 8.16], [4.12, 1.47, 7.39], [0.0, 0.03, 9.63], [2.06, 4.35, 9.82], [2.07, 2.94, 11.86], [0.0, 1.56, 11.8], [0.0, 0.0, 13.9], [2.06, 4.33, 13.9], [2.06, 2.96, 15.96], [0.0, 1.6, 15.96], [0.0, 0.0, 18.03], [2.06, 4.33, 18.03], [2.06, 2.96, 20.09], [0.0, 1.6, 20.09], [0.0, 0.0, 22.15], [2.06, 4.33, 22.15], [2.06, 2.96, 24.22], [0.0, 1.6, 24.22], [4.12, 0.02, 26.3], [2.06, 4.34, 26.25], [2.05, 3.01, 28.32], [4.12, 1.63, 28.39], [4.12, 5.71, 30.24], [2.05, 4.18, 30.44], [2.07, 3.75, 56.64], [4.08, 5.11, 55.99], [2.0, 0.81, 56.3], [1.95, 2.38, 55.43], [4.14, 2.65, 55.07], [2.08, 4.65, 54.07], [2.09, 1.62, 53.49], [1.99, 5.75, 52.62], [4.09, 2.71, 52.47], [0.05, 5.9, 52.41], [2.12, 4.3, 51.33], [2.12, 1.34, 50.85], [0.05, 2.93, 49.77], [4.1, 5.68, 49.73], [2.01, 2.76, 49.54], [2.1, 4.59, 48.68], [2.08, 1.65, 48.11], [0.04, 5.74, 47.13], [1.95, 5.51, 46.83], [2.04, 4.0, 45.84], [4.12, 2.29, 45.73], [2.08, 0.83, 45.46], [4.14, 3.8, 43.68], [2.06, 5.25, 43.41], [4.1, 1.03, 43.3], [4.02, 2.54, 42.31], [2.1, 2.78, 42.02], [4.14, 4.62, 41.04], [0.03, 1.63, 40.46], [4.06, 5.72, 39.6], [2.04, 2.72, 39.41], [2.12, 5.9, 39.37], [0.06, 4.3, 38.3], [0.06, 1.34, 37.83], [2.12, 2.93, 36.73], [2.02, 5.68, 36.72], [4.05, 2.76, 36.51], [0.03, 4.6, 35.7], [0.01, 1.64, 35.07], [2.08, 5.7, 34.11], [3.98, 5.41, 33.81], [4.05, 3.8, 33.07], [1.99, 2.23, 32.95], [0.01, 0.71, 32.37]], "largest_force_eV_per_A": 0.067}, "notes_on_the_results": {"warnings": ["In the slab of Sr₂Nb₂O₇, the elements' potentials have shifted from the bulk's by amounts that differ by 0.26 eV, and their mean places its edges.", "In r²SCAN's narrower gaps the two crystals' bands overlap, so charge that passes between them may make the offsets too small."]}, "run_times": ["structure search with the learned potential PET-MAD and D3 (68 atoms): 265 s on 16 vCPUs (AMD EPYC).", "r²SCAN+rVV10 potentials and edges of a bulk crystal in our DFT code, 2 runs (4 to 22 atoms): 6 to 8 s each on 16 vCPUs (AMD EPYC).", "HSE06 band edges of a bulk crystal in our DFT code (4 atoms): 7 s on 16 vCPUs (AMD EPYC).", "HSE06 band edges of a bulk crystal in our DFT code (22 atoms): 18 s on 60 vCPUs (AMD EPYC).", "r²SCAN+rVV10 relaxation of a slab in our DFT code, 5 runs (24 to 68 atoms): 28 to 213 s each on 16 vCPUs (AMD EPYC, Intel Xeon).", "r²SCAN+rVV10 single point of a slab in our DFT code, 5 runs (24 to 68 atoms): 17 to 68 s each on 16 vCPUs (AMD EPYC)."]}